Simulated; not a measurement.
{"formula": "BaRh2O4", "space_group": "Pmmn", "property": "elastic stiffness", "method": {"name": "r²SCAN, from the stresses under strains of about 1% with the atoms relaxed, at 0 K", "program": "dft", "known_error": "In our tests of r²SCAN on semiconductors and insulators without moments, the bulk modulus was typically 6% from the measured one (167 crystals), and the shear modulus 4%, mostly too high (57)."}, "notes": ["The constants are the independent ones, in Voigt's notation, with x along a and y in the plane of a and b.", "The first three moduli are a polycrystal's, as Hill's means of Reuss's and Voigt's bounds, and they give the sound speeds and the Debye temperature. The hydrostatic bulk modulus is a single crystal's, in the limit of zero pressure. The minimum conductivity is Cahill's estimate of what vibrations alone would carry in the same solid fully disordered, at high temperature, and isn't the crystal's.", "An elastically stable crystal can still have unstable vibrations.", "The remaining notes are on the crystal's structure and ground state.", "In our tests on compounds of Rh, Ir, Pd, Pt or Au with oxygen or a halogen, the gap in r²SCAN was typically 30 to 50% narrower than HSE06's, which may itself be too wide."], "values": {"bulk_modulus_GPa": 131, "shear_modulus_GPa": 45.7, "young_modulus_GPa": 123, "poisson_ratio": 0.34, "elastically_stable": true, "elastic_constants_GPa": {"C11": 226, "C12": 75.2, "C13": 101, "C22": 213, "C23": 80.4, "C33": 234, "C44": 34.1, "C55": 69.9, "C66": 18.1}, "density_g_per_cm3": 6.73, "hydrostatic_bulk_modulus_GPa": 131, "bulk_modulus_bounds_GPa": [131, 132], "shear_modulus_bounds_GPa": [39.1, 52.3], "universal_anisotropy_index": 1.7, "bulk_over_shear_modulus": 2.88, "young_moduli_along_x_y_z_GPa": [174, 177, 178], "linear_compressibilities_along_x_y_z_per_TPa": [2.45, 3.0, 2.19], "longitudinal_sound_speed_km_per_s": 5.35, "transverse_sound_speed_km_per_s": 2.61, "mean_sound_speed_km_per_s": 2.93, "debye_temperature_K": 359, "minimum_lattice_thermal_conductivity_W_per_m_K": 0.99}, "structure": {"origin_choice": 2, "cell": {"a": 6.231, "b": 11.932, "c": 5.406}, "sites": [["Ba", "2a", 0.25, 0.25, 0.1357], ["Ba", "2b", 0.25, 0.75, 0.455], ["Rh", "4c", 0, 0, 0], ["Rh", "4e", 0.25, 0.0036, 0.4997], ["O", "4e", 0.25, 0.0855, 0.8304], ["O", "4e", 0.25, 0.5813, 0.1652], ["O", "8g", 0.0036, 0.5866, 0.6661]], "relaxed_in": "r²SCAN", "starting_structure": "a guess, made by putting other elements into another crystal's structure, and relaxing or resizing it with learned potentials"}, "ground_state": {"method": "r²SCAN", "program": "dft", "energy_above_hull_meV_per_atom": 1, "magnetic_order": "none"}, "run_times": {"this_property": ["r²SCAN relaxation in a fixed cell for the elastic constants, 7 runs (28 atoms, 48 k-points): from 8 s (1 step) to 55 s (4 steps) on 16 vCPUs, summing to 2.8 min."]}}